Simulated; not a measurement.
{"series": "The (110) films of Ir (fcc), with H on the upper face", "what_changes": "the thickness", "about": "These values are gathered from the members' own records, and the series may have further members that aren't given here. A pair of members is compared in the methods that have both. The methods disagree on it if two put it in opposite orders, each by more than any stated margin, and it's otherwise too close to tell if one is within that margin. Signs are counted likewise. A percentage is null where the mean size is within the margin. Agreement between methods doesn't show that they're right.", "quantities": [{"quantity": "the ballistic conductance per area along [1-10], in 1/(fΩ m²)", "methods_and_checks": ["Plane-wave DFT in VASP, for perfect, free-standing cuts through the crystal, relaxed in r²SCAN, and scaled to each other method's lattice. The cover has one atom in each repeat of the bare film, or 9.5 per nm². It's perfectly ordered, so it changes the bands but scatters nothing. Its atoms lie 2.7 Å apart, in rows that are 3.9 Å apart and run at 0° to [1-10] and 90° to [001]. PBEsol+SOC has spin–orbit coupling. Sizes are nominal. The ballistic conductance counts the open channels at 300 K, and isn't a resistivity. It hasn't been checked against measurements."], "members": [{"member": "0.68 nm, of Ir5H", "note": "It has moments in r²SCAN, unlike the bulk in these runs. r²SCAN tends to overestimate a metal's moments, so they may be too large or spurious. The methods differ by over half on the largest moment, which is part of their spread.", "r²SCAN": 1.6, "PBEsol": 1.67, "RPBE": 1.63, "PBEsol+SOC": 1.53}, {"member": "1.09 nm, of Ir8H", "note": "Of the bare film. A start with moments didn't settle or gave no result, so a lower magnetic state may be missed. Of the bare film. It has moments in r²SCAN, unlike the bulk in these runs. r²SCAN tends to overestimate a metal's moments, so they may be too large or spurious. Of the bare film. The methods differ by over half on the largest moment, which is part of their spread.", "r²SCAN": 1.63, "PBEsol": 1.65, "RPBE": 1.59, "PBEsol+SOC": 1.5}], "agreement": {"margin": 0.06, "all methods": {"on_each_member's_sign": {"agree": 2, "disagree": 0}, "on_each_pair's_order": {"agree": 0, "disagree": 0, "too_close_to_tell": 1}}, "PBEsol against r²SCAN": {"on_each_member's_sign": {"agree": 2, "disagree": 0}, "on_each_pair's_order": {"agree": 0, "disagree": 0, "too_close_to_tell": 1}, "mean_difference": 0.045, "mean_absolute_difference_as_percent_of_the_mean_size": 2.8, "mean_absolute_difference_in_changes_between_members_as_percent_of_their_mean_size": null}, "RPBE against r²SCAN": {"on_each_member's_sign": {"agree": 2, "disagree": 0}, "on_each_pair's_order": {"agree": 0, "disagree": 0, "too_close_to_tell": 1}, "mean_difference": -0.005, "mean_absolute_difference_as_percent_of_the_mean_size": 2.2, "mean_absolute_difference_in_changes_between_members_as_percent_of_their_mean_size": null}, "PBEsol+SOC against r²SCAN": {"on_each_member's_sign": {"agree": 2, "disagree": 0}, "on_each_pair's_order": {"agree": 0, "disagree": 0, "too_close_to_tell": 1}, "mean_difference": -0.1, "mean_absolute_difference_as_percent_of_the_mean_size": 6.2, "mean_absolute_difference_in_changes_between_members_as_percent_of_their_mean_size": null}}}, {"quantity": "the ballistic conductance per area along [001], in 1/(fΩ m²)", "methods_and_checks": ["Plane-wave DFT in VASP, for perfect, free-standing cuts through the crystal, relaxed in r²SCAN, and scaled to each other method's lattice. The cover has one atom in each repeat of the bare film, or 9.5 per nm². It's perfectly ordered, so it changes the bands but scatters nothing. Its atoms lie 2.7 Å apart, in rows that are 3.9 Å apart and run at 0° to [1-10] and 90° to [001]. PBEsol+SOC has spin–orbit coupling. Sizes are nominal. The ballistic conductance counts the open channels at 300 K, and isn't a resistivity. It hasn't been checked against measurements."], "members": [{"member": "0.68 nm, of Ir5H", "note": "It has moments in r²SCAN, unlike the bulk in these runs. r²SCAN tends to overestimate a metal's moments, so they may be too large or spurious. The methods differ by over half on the largest moment, which is part of their spread.", "r²SCAN": 1.11, "PBEsol": 1.04, "RPBE": 0.986, "PBEsol+SOC": 0.949}, {"member": "1.09 nm, of Ir8H", "note": "Of the bare film. A start with moments didn't settle or gave no result, so a lower magnetic state may be missed. Of the bare film. It has moments in r²SCAN, unlike the bulk in these runs. r²SCAN tends to overestimate a metal's moments, so they may be too large or spurious. Of the bare film. The methods differ by over half on the largest moment, which is part of their spread.", "r²SCAN": 1.06, "PBEsol": 1.06, "RPBE": 1.04, "PBEsol+SOC": 0.993}], "agreement": {"margin": 0.06, "all methods": {"on_each_member's_sign": {"agree": 2, "disagree": 0}, "on_each_pair's_order": {"agree": 0, "disagree": 0, "too_close_to_tell": 1}}, "PBEsol against r²SCAN": {"on_each_member's_sign": {"agree": 2, "disagree": 0}, "on_each_pair's_order": {"agree": 0, "disagree": 0, "too_close_to_tell": 1}, "mean_difference": -0.035, "mean_absolute_difference_as_percent_of_the_mean_size": 3.2, "mean_absolute_difference_in_changes_between_members_as_percent_of_their_mean_size": null}, "RPBE against r²SCAN": {"on_each_member's_sign": {"agree": 2, "disagree": 0}, "on_each_pair's_order": {"agree": 0, "disagree": 0, "too_close_to_tell": 1}, "mean_difference": -0.072, "mean_absolute_difference_as_percent_of_the_mean_size": 6.6, "mean_absolute_difference_in_changes_between_members_as_percent_of_their_mean_size": null}, "PBEsol+SOC against r²SCAN": {"on_each_member's_sign": {"agree": 2, "disagree": 0}, "on_each_pair's_order": {"agree": 0, "disagree": 0, "too_close_to_tell": 1}, "mean_difference": -0.114, "mean_absolute_difference_as_percent_of_the_mean_size": 10.5, "mean_absolute_difference_in_changes_between_members_as_percent_of_their_mean_size": null}}}, {"quantity": "the adsorption energy over half a molecule, in eV", "methods_and_checks": ["Plane-wave DFT in VASP, for perfect, free-standing cuts through the crystal, relaxed in r²SCAN, and scaled to each other method's lattice. The cover has one atom in each repeat of the bare film, or 9.5 per nm². It's perfectly ordered, so it changes the bands but scatters nothing. Its atoms lie 2.7 Å apart, in rows that are 3.9 Å apart and run at 0° to [1-10] and 90° to [001]. PBEsol+SOC has spin–orbit coupling. Sizes are nominal. The ballistic conductance counts the open channels at 300 K, and isn't a resistivity. It hasn't been checked against measurements."], "members": [{"member": "0.68 nm, of Ir5H", "note": "It has moments in r²SCAN, unlike the bulk in these runs. r²SCAN tends to overestimate a metal's moments, so they may be too large or spurious. The methods differ by over half on the largest moment, which is part of their spread.", "r²SCAN": -0.58, "PBEsol": -0.76, "RPBE": -0.42}, {"member": "1.09 nm, of Ir8H", "note": "Of the bare film. A start with moments didn't settle or gave no result, so a lower magnetic state may be missed. Of the bare film. It has moments in r²SCAN, unlike the bulk in these runs. r²SCAN tends to overestimate a metal's moments, so they may be too large or spurious. Of the bare film. The methods differ by over half on the largest moment, which is part of their spread.", "r²SCAN": -0.64, "PBEsol": -0.8, "RPBE": -0.47}], "agreement": {"margin": 0.03, "all methods": {"on_each_member's_sign": {"agree": 2, "disagree": 0}, "on_each_pair's_order": {"agree": 1, "disagree": 0}}, "PBEsol against r²SCAN": {"on_each_member's_sign": {"agree": 2, "disagree": 0}, "on_each_pair's_order": {"agree": 1, "disagree": 0}, "mean_difference": -0.17, "mean_absolute_difference_as_percent_of_the_mean_size": 27.9, "mean_absolute_difference_in_changes_between_members_as_percent_of_their_mean_size": 33.3}, "RPBE against r²SCAN": {"on_each_member's_sign": {"agree": 2, "disagree": 0}, "on_each_pair's_order": {"agree": 1, "disagree": 0}, "mean_difference": 0.165, "mean_absolute_difference_as_percent_of_the_mean_size": 27.0, "mean_absolute_difference_in_changes_between_members_as_percent_of_their_mean_size": 16.7}}}]}